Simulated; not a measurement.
{"formula": "Zn4SiS6", "space_group": "Cc", "property": "infrared spectrum", "method": {"name": "r²SCAN, from the harmonic vibrations at Γ and the Born charges", "program": "dft", "known_error": "In our tests of r²SCAN on 200 measured infrared and Raman lines of 41 crystals, half of the frequencies were within 1.6% and nine in ten within 7%, soft ones worst, but no intensity was compared with a measurement."}, "notes": ["By symmetry, the optical modes are 31A′ + 32A″, seen in both Raman and infrared spectra.", "Only a few kinds of bond are examined in naming a mode's motion, so it may also stretch others.", "The lines are at their harmonic, transverse frequencies. Stability away from Γ wasn't calculated. Intensities are areas, averaged over directions and for a mole of the formula as it's written. A relative one has the largest as 100. Brackets give the direction of the field that is absorbed. Only the main shares of the kinetic energy are given.", "The remaining notes are on the crystal's structure and ground state.", "The gap in r²SCAN is typically 20 to 30% too narrow, by our tests."], "structure": {"cell": {"a": 11.678, "b": 6.756, "c": 11.667, "beta": 109.53}, "sites": [["Zn", "4a", 0, 0.0702, 0], ["Zn", "4a", 0.1411, 0.283, 0.3446], ["Zn", "4a", 0.3298, 0.3998, 0.6945], ["Zn", "4a", 0.3453, 0.1044, 0.0024], ["Si", "4a", 0.0763, 0.232, 0.7571], ["S", "4a", 0.1334, 0.487, 0.688], ["S", "4a", 0.1407, 0.0246, 0.1996], ["S", "4a", 0.1461, 0.252, 0.9468], ["S", "4a", 0.3281, 0.2462, 0.5088], ["S", "4a", 0.3863, 0.2581, 0.1949], ["S", "4a", 0.4537, 0.2734, 0.8856]], "relaxed_in": "r²SCAN", "starting_structure": "a guess, made by putting other elements into another crystal's structure, and relaxing or resizing it with learned potentials"}, "values": {"infrared_active_lines": 63, "strongest_line_cm-1": 578, "its_intensity_km_per_mol": 457, "total_intensity_km_per_mol": 3770, "highest_polar_longitudinal_frequency_cm-1": 604, "lines": [{"frequency_cm-1": 58, "symmetry": "A″ (∥ b)", "relative_intensity": 0, "raman_active": true, "kinetic_energy": "Zn 74%, S 26%"}, {"frequency_cm-1": 68, "symmetry": "A′ (⊥ b)", "relative_intensity": 0, "raman_active": true, "kinetic_energy": "Zn 72%, S 24%"}, {"frequency_cm-1": 70, "symmetry": "A′ (⊥ b)", "relative_intensity": 0, "raman_active": true, "kinetic_energy": "Zn 70%, S 30%"}, {"frequency_cm-1": 76, "symmetry": "A″ (∥ b)", "relative_intensity": 0, "raman_active": true, "kinetic_energy": "Zn 74%, S 24%"}, {"frequency_cm-1": 78, "symmetry": "A″ (∥ b)", "relative_intensity": 0, "raman_active": true, "kinetic_energy": "Zn 55%, S 41%"}, {"frequency_cm-1": 79, "symmetry": "A′ (⊥ b)", "relative_intensity": 0, "raman_active": true, "kinetic_energy": "Zn 74%, S 24%"}, {"frequency_cm-1": 83, "symmetry": "A″ (∥ b)", "relative_intensity": 0, "raman_active": true, "kinetic_energy": "Zn 84%, S 16%"}, {"frequency_cm-1": 86, "symmetry": "A′ (⊥ b)", "relative_intensity": 0, "raman_active": true, "kinetic_energy": "Zn 75%, S 23%"}, {"frequency_cm-1": 88, "symmetry": "A″ (∥ b)", "relative_intensity": 1, "raman_active": true, "kinetic_energy": "Zn 71%, S 29%"}, {"frequency_cm-1": 93, "symmetry": "A′ (⊥ b)", "relative_intensity": 0, "raman_active": true, "kinetic_energy": "Zn 81%, S 18%"}, {"frequency_cm-1": 97, "symmetry": "A″ (∥ b)", "relative_intensity": 0, "raman_active": true, "kinetic_energy": "Zn 85%"}, {"frequency_cm-1": 102, "symmetry": "A″ (∥ b)", "relative_intensity": 0, "raman_active": true, "kinetic_energy": "Zn 83%"}, {"frequency_cm-1": 103, "symmetry": "A′ (⊥ b)", "relative_intensity": 8, "raman_active": true, "kinetic_energy": "Zn 72%, S 25%"}, {"frequency_cm-1": 106, "symmetry": "A′ (⊥ b)", "relative_intensity": 3, "raman_active": true, "kinetic_energy": "Zn 79%, S 18%"}, {"frequency_cm-1": 108, "symmetry": "A″ (∥ b)", "relative_intensity": 2, "raman_active": true, "kinetic_energy": "Zn 68%, S 30%"}, {"frequency_cm-1": 112, "symmetry": "A′ (⊥ b)", "relative_intensity": 2, "raman_active": true, "kinetic_energy": "Zn 65%, S 30%"}, {"frequency_cm-1": 117, "symmetry": "A″ (∥ b)", "relative_intensity": 4, "raman_active": true, "kinetic_energy": "Zn 72%, S 23%"}, {"frequency_cm-1": 121, "symmetry": "A′ (⊥ b)", "relative_intensity": 3, "raman_active": true, "kinetic_energy": "Zn 57%, S 34%"}, {"frequency_cm-1": 129, "symmetry": "A′ (⊥ b)", "relative_intensity": 3, "raman_active": true, "kinetic_energy": "Zn 60%, S 33%"}, {"frequency_cm-1": 130, "symmetry": "A″ (∥ b)", "relative_intensity": 0, "raman_active": true, "kinetic_energy": "Zn 48%, S 38%"}, {"frequency_cm-1": 133, "symmetry": "A″ (∥ b)", "relative_intensity": 0, "raman_active": true, "kinetic_energy": "Zn 66%, S 30%"}, {"frequency_cm-1": 167, "symmetry": "A′ (⊥ b)", "relative_intensity": 22, "raman_active": true, "kinetic_energy": "S 48%, Zn 37%, Si 16%"}, {"frequency_cm-1": 169, "symmetry": "A″ (∥ b)", "relative_intensity": 15, "raman_active": true, "kinetic_energy": "Zn 83%, S 16%"}, {"frequency_cm-1": 175, "symmetry": "A′ (⊥ b)", "relative_intensity": 3, "raman_active": true, "kinetic_energy": "Zn 92%"}, {"frequency_cm-1": 183, "symmetry": "A′ (⊥ b)", "relative_intensity": 3, "raman_active": true, "kinetic_energy": "S 52%, Zn 37%"}, {"frequency_cm-1": 185, "symmetry": "A″ (∥ b)", "relative_intensity": 17, "raman_active": true, "kinetic_energy": "Zn 45%, S 41%"}, {"frequency_cm-1": 189, "symmetry": "A″ (∥ b)", "relative_intensity": 0, "raman_active": true, "kinetic_energy": "S 68%, Zn 17%"}, {"frequency_cm-1": 197, "symmetry": "A′ (⊥ b)", "relative_intensity": 50, "raman_active": true, "kinetic_energy": "S 64%, Zn 35%", "motion": "stretches Zn–S"}, {"frequency_cm-1": 207, "symmetry": "A″ (∥ b)", "relative_intensity": 27, "raman_active": true, "kinetic_energy": "S 66%, Zn 26%"}, {"frequency_cm-1": 212, "symmetry": "A′ (⊥ b)", "relative_intensity": 10, "raman_active": true, "kinetic_energy": "S 69%, Zn 22%", "motion": "stretches Zn–S"}, {"frequency_cm-1": 217, "symmetry": "A″ (∥ b)", "relative_intensity": 8, "raman_active": true, "kinetic_energy": "S 61%, Zn 31%", "motion": "stretches Zn–S"}, {"frequency_cm-1": 229, "symmetry": "A′ (⊥ b)", "relative_intensity": 16, "raman_active": true, "kinetic_energy": "S 71%, Zn 28%", "motion": "stretches Zn–S"}, {"frequency_cm-1": 231, "symmetry": "A″ (∥ b)", "relative_intensity": 0, "raman_active": true, "kinetic_energy": "S 80%, Zn 16%", "motion": "stretches Zn–S"}, {"frequency_cm-1": 245, "symmetry": "A′ (⊥ b)", "relative_intensity": 65, "raman_active": true, "kinetic_energy": "S 78%, Zn 20%", "motion": "stretches Zn–S"}, {"frequency_cm-1": 247, "symmetry": "A″ (∥ b)", "relative_intensity": 3, "raman_active": true, "kinetic_energy": "S 72%, Zn 20%", "motion": "stretches Zn–S"}, {"frequency_cm-1": 248, "symmetry": "A′ (⊥ b)", "relative_intensity": 19, "raman_active": true, "kinetic_energy": "S 79%, Zn 17%", "motion": "stretches Zn–S"}, {"frequency_cm-1": 253, "symmetry": "A″ (∥ b)", "relative_intensity": 6, "raman_active": true, "kinetic_energy": "S 78%, Zn 16%", "motion": "stretches Zn–S"}, {"frequency_cm-1": 255, "symmetry": "A′ (⊥ b)", "relative_intensity": 2, "raman_active": true, "kinetic_energy": "S 81%, Zn 18%", "motion": "stretches Zn–S"}, {"frequency_cm-1": 257, "symmetry": "A″ (∥ b)", "relative_intensity": 39, "raman_active": true, "kinetic_energy": "S 83%, Zn 16%", "motion": "stretches Zn–S"}, {"frequency_cm-1": 260, "symmetry": "A′ (⊥ b)", "relative_intensity": 20, "raman_active": true, "kinetic_energy": "S 87%", "motion": "stretches Zn–S"}, {"frequency_cm-1": 265, "symmetry": "A′ (⊥ b)", "relative_intensity": 50, "raman_active": true, "kinetic_energy": "S 79%, Zn 19%", "motion": "stretches Zn–S"}, {"frequency_cm-1": 268, "symmetry": "A″ (∥ b)", "relative_intensity": 6, "raman_active": true, "kinetic_energy": "S 83%, Zn 16%", "motion": "stretches Zn–S"}, {"frequency_cm-1": 271, "symmetry": "A′ (⊥ b)", "relative_intensity": 11, "raman_active": true, "kinetic_energy": "S 91%", "motion": "stretches Zn–S"}, {"frequency_cm-1": 275, "symmetry": "A″ (∥ b)", "relative_intensity": 0, "raman_active": true, "kinetic_energy": "S 90%", "motion": "stretches Zn–S"}, {"frequency_cm-1": 278, "symmetry": "A″ (∥ b)", "relative_intensity": 13, "raman_active": true, "kinetic_energy": "S 84%, Zn 16%", "motion": "stretches Zn–S"}, {"frequency_cm-1": 279, "symmetry": "A′ (⊥ b)", "relative_intensity": 25, "raman_active": true, "kinetic_energy": "S 91%", "motion": "stretches Zn–S"}, {"frequency_cm-1": 287, "symmetry": "A″ (∥ b)", "relative_intensity": 0, "raman_active": true, "kinetic_energy": "S 85%", "motion": "stretches Zn–S"}, {"frequency_cm-1": 299, "symmetry": "A′ (⊥ b)", "relative_intensity": 8, "raman_active": true, "kinetic_energy": "S 92%", "motion": "stretches Zn–S"}, {"frequency_cm-1": 300, "symmetry": "A″ (∥ b)", "relative_intensity": 11, "raman_active": true, "kinetic_energy": "S 90%", "motion": "stretches Zn–S"}, {"frequency_cm-1": 313, "symmetry": "A″ (∥ b)", "relative_intensity": 1, "raman_active": true, "kinetic_energy": "S 89%", "motion": "stretches Zn–S"}, {"frequency_cm-1": 317, "symmetry": "A′ (⊥ b)", "relative_intensity": 7, "raman_active": true, "kinetic_energy": "S 87%", "motion": "bends SiS₄ groups"}, {"frequency_cm-1": 319, "symmetry": "A″ (∥ b)", "relative_intensity": 3, "raman_active": true, "kinetic_energy": "S 86%", "motion": "bends SiS₄ groups"}, {"frequency_cm-1": 322, "symmetry": "A′ (⊥ b)", "relative_intensity": 12, "raman_active": true, "kinetic_energy": "S 86%", "motion": "bends SiS₄ groups"}, {"frequency_cm-1": 323, "symmetry": "A′ (⊥ b)", "relative_intensity": 4, "raman_active": true, "kinetic_energy": "S 89%", "motion": "bends SiS₄ groups"}, {"frequency_cm-1": 327, "symmetry": "A″ (∥ b)", "relative_intensity": 5, "raman_active": true, "kinetic_energy": "S 85%", "motion": "bends SiS₄ groups"}, {"frequency_cm-1": 438, "symmetry": "A″ (∥ b)", "relative_intensity": 1, "raman_active": true, "kinetic_energy": "S 99%", "motion": "stretches Si–S symmetrically"}, {"frequency_cm-1": 458, "symmetry": "A′ (⊥ b)", "relative_intensity": 0, "raman_active": true, "kinetic_energy": "S 100%", "motion": "stretches Si–S symmetrically"}, {"frequency_cm-1": 559, "symmetry": "A″ (∥ b)", "relative_intensity": 57, "raman_active": true, "kinetic_energy": "Si 61%, S 38%", "motion": "stretches Si–S antisymmetrically"}, {"frequency_cm-1": 560, "symmetry": "A′ (⊥ b)", "relative_intensity": 49, "raman_active": true, "kinetic_energy": "Si 62%, S 38%", "motion": "stretches Si–S antisymmetrically"}, {"frequency_cm-1": 578, "symmetry": "A′ (⊥ b)", "relative_intensity": 100, "raman_active": true, "kinetic_energy": "Si 62%, S 37%", "motion": "stretches Si–S antisymmetrically"}, {"frequency_cm-1": 586, "symmetry": "A″ (∥ b)", "relative_intensity": 59, "raman_active": true, "kinetic_energy": "Si 62%, S 37%", "motion": "stretches Si–S antisymmetrically"}, {"frequency_cm-1": 588, "symmetry": "A′ (⊥ b)", "relative_intensity": 46, "raman_active": true, "kinetic_energy": "Si 63%, S 37%", "motion": "stretches Si–S antisymmetrically"}, {"frequency_cm-1": 601, "symmetry": "A″ (∥ b)", "relative_intensity": 2, "raman_active": true, "kinetic_energy": "Si 57%, S 43%", "motion": "stretches Si–S antisymmetrically"}]}, "ground_state": {"method": "r²SCAN", "program": "dft", "energy_above_hull_meV_per_atom": 70, "magnetic_order": "none"}, "notes_on_the_results": {"notes": ["The Born charges, as means over directions and each element's atoms, are 2.16 for Zn, 2.77 for Si and −1.90 for S. A line's dipole needn't follow from the mean Born charges, since their principal values run from 1.78 to 2.59 for Zn, from 2.18 to 3.36 for Si and from −2.46 to −1.12 for S."]}, "run_times": {"this_property": ["r²SCAN DFPT Γ-point phonons, permittivity and Born charges with their ground state (22 atoms, 32 k-points, further k-points of its own for the field's response): 1.8 min on 16 vCPUs (AMD EPYC)."]}}